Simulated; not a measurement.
{"material": "P-4m2 InGaAs₂(001) [zincblende (100)] on Fm-3m MgS(100)", "family": "junctions of semiconductors and insulators", "design": {"substrate": "MgS", "film": "InGaAs2", "fit": 1}, "method": "One abrupt interface between two stoichiometric slabs in vacuum, at 0 K, with the film strained to the substrate. Indices are on the axes of each space group's standard setting. Each crystal was relaxed beforehand in r²SCAN+rVV10 in VASP. The learned potential PET-MAD ranked its faces and endings, and with D3 chose the arrangement, and but for magnetic metals and some other magnets set the film's thinning and inner displacements and each slab's far face, which DFT holds as they are. r²SCAN+rVV10 in our DFT code (PAW, 480 eV, dipole correction) relaxed up to 6 Å on each side of the interface, and the same atoms of each slab alone, for up to three pairs of endings. The values are those of the pair with the highest work of separation less the cost of its two cuts, which is the potential's less what the bare slabs gain in DFT. Band edges are those of the unstrained bulk crystals in HSE06, plus any spin–orbit shift from r²SCAN in VASP, lined up by the atoms' potentials in each slab's middle, and followed to the interface along any field there.", "check_against_measurements": {"summary": "The valence offsets were compared with published measurements on 103 pairs, whatever face was measured, and the conduction offsets on 40, many of them derived from measured gaps. They were 0.91 and 0.93 eV off (root mean square). Half of the valence offsets were within 0.38 eV, but 19 missed by over 1 eV, and the worst by 3.9 eV. Sorted afterwards, those with a face that is said to be made neutral by a partly filled plane, or with a warning of a field, did no better than predicting no change, and those with a gap of over 6 eV were about 1.2 eV off. The work and the dipole are unchecked. About a fifth of the library was added after this comparison: most of its magnets, ordered alloys and semimetals, every crystal of over 24 atoms, and those with Pr, Nd or a noble gas.", "properties": {"valence offset": {"bar": "missed, with a mean error in a change of 0.92 eV, against a bar of 0.35 and 1.76 for predicting no change", "least_change_taken_as_resolved": "0.95 eV"}, "conduction offset": {"bar": "missed, with a mean error in a change of 0.70 eV, against a bar of 0.35 and 1.42 for predicting no change", "least_change_taken_as_resolved": "0.95 eV"}}}, "warnings": ["Under this face, InGaAs₂'s ordered cell has planes with unlike shares of In and Ga, where a random alloy's are alike. So its bare levels and the values belong to this ordering and ending, and needn't be the alloy's.", "InGaAs₂ is a small ordered cell, which stands for a crystal whose mixed atoms are usually disordered. Its gap and band edges may differ from a random one's by a few tenths of an eV.", "Nothing tests how far the two crystals would react in time, or whether this interface could be grown. Other faces, endings or oxygen contents can give very different values."], "caution": "Some of these results are doubtful; see the notes after them.", "substrate": {"formula": "MgS", "space_group": "Fm-3m", "lattice_lengths_A": [5.18, 5.18, 5.18], "face": "(100)", "cells_in_the_ending": 1, "outer_planes_before_relaxing": "MgS, MgS at 2.6 Å", "on_the_relaxed_bare_face": "each element's outermost atom lies at a depth of 0.0 Å for S and 0.2 Å for Mg", "hse06_gap_eV": 3.83, "r2scan_rvv10_gap_without_spin_orbit_coupling_eV": 3.46, "spin_orbit_coupling_included": false, "bare_ionisation_energy_eV": 5.99, "bare_electron_affinity_eV": 2.16}, "film": {"formula": "InGaAs2", "space_group": "P-4m2", "lattice_lengths_A": [4.129, 4.129, 5.929], "face": "(001)", "cells_in_the_ending": 2, "outer_planes_before_relaxing": "Ga, As₂ at 1.4 Å, In₂ at 3.0 Å", "on_the_relaxed_bare_face": "each element's outermost atom lies at a depth of 0.0 Å for Ga, 0.1 Å for As and 1.8 Å for In", "note": "The lattice lengths are the unstrained crystal's, and the bare levels the strained film's.", "hse06_gap_eV": 0.56, "r2scan_rvv10_gap_without_spin_orbit_coupling_eV": 0.33, "spin_orbit_coupling_included": true, "bare_ionisation_energy_eV": 4.85, "bare_electron_affinity_eV": 4.29}, "fit": "4 cells of InGaAs₂(001) on 5 of MgS(100), with [010] along [01-3], in 67.1 Å² and 134 atoms; the film is strained by −0.8% and −0.8% in the plane and +0.8% along its normal", "values": {"valence_offset_eV": 2.06, "conduction_offset_eV": -1.21, "work_of_separation_J_per_m2": 0.38, "shortest_distance_across_A": 2.54, "interface_dipole_eV": 0.92, "alignment": "straddling (type I), with the lower conduction edge in InGaAs₂ and the higher valence edge in InGaAs₂"}, "standard_errors": {"work_of_separation_J_per_m2": 0.02, "valence_offset_eV": 0.07, "conduction_offset_eV": 0.07, "interface_dipole_eV": 0.24, "shortest_distance_across_A": 0.12}, "definitions": {"valence_offset_eV": "The film's valence edge less the substrate's.", "conduction_offset_eV": "The film's conduction edge less the substrate's.", "work_of_separation_J_per_m2": "The energy to part the interface into two relaxed slabs, with the film still strained.", "shortest_distance_across_A": "The shortest distance between an atom of the substrate and one of the film.", "interface_dipole_eV": "How far joining raises the film's levels against the substrate's, from where a common vacuum level puts them.", "standard_errors": "Rough allowances for tied endings, a field in a slab, charge in r²SCAN's bands or a semimetal's gap on the k-mesh. They aren't statistical, and leave out the method's own error."}, "search": ["the learned potential PET-MAD, with D3's dispersion, relaxed 32 placings of 2 pairs of endings, and has a work of separation of 0.41 J/m² for this one", "MgS ends, before relaxing and in one cell of its face, in MgS, MgS at 2.6 Å", "InGaAs₂(001) is made neutral by a partly filled outer plane, and ends, before relaxing and in 2 cells of its face, in Ga, As₂ at 1.4 Å, In₂ at 3.0 Å", "InGaAs₂'s indices are on its ordered cell's axes, and its (001) is the (100) face of its parent zincblende"], "other_endings": ["in the same DFT with InGaAs₂ ending in In, As₂ at 1.6 Å, Ga₂ at 3.0 Å, which ranks 0.00 J/m² behind: valence offset +1.93 eV, conduction offset −1.34 eV, dipole +0.45 eV and work of separation 0.42 J/m², with a bare ionisation energy of 4.51 eV for InGaAs₂ and In–S nearest across (its joined cell's furthest atom, of In, moved 1.04 Å)", "another pair of endings ties with the first, in this ranking or in the potential's alone, so its values could have come first"], "bonding": "shortest distance across 2.54 Å (Ga–S, the film's atom first); contacts within 1.17 times their covalent radii and 0.7 Å of both atoms' shortest: Ga–S 3.0 per nm² at 2.54 Å, As–Mg 3.0 per nm² at 2.91 Å", "structure": {"cell_A": [[3.663, 7.326, 0.0], [-7.326, 3.663, 0.0], [0.0, 0.0, 53.76]], "symbols": "Mg S Mg S Mg S Mg S Mg S Mg S Mg S Mg S Mg S Mg S Mg S Mg S Mg S Mg S Mg S Mg S Mg S Mg S Mg S Mg S Mg S Mg S Mg S Mg S Mg S Mg S Mg S Mg S Mg S Mg S Mg S Mg S Mg S Mg S Mg S Ga As As In In As As Ga Ga As As In In As As Ga Ga As As In In As As Ga Ga As As In In As As Ga Ga As As In In As As Ga Ga As As In In As As Ga Ga As As In In As As Ga Ga As As In In As As Ga", "substrate_atoms": 70, "positions_from_the_learned_potential_A": [[-0.0, 7.32, 7.0], [-1.83, 5.49, 6.82], [-1.83, 5.49, 9.43], [-3.66, 7.32, 9.51], [-3.66, 3.66, 12.07], [-1.83, 5.49, 12.07], [-1.83, 5.49, 14.66], [-0.0, 3.66, 14.66], [-3.66, 3.66, 17.25], [-1.83, 5.49, 17.25], [-1.83, 5.5, 19.88], [-3.69, 3.7, 19.79], [-3.62, 3.6, 22.24], [-1.83, 5.5, 22.45], [-3.67, 3.66, 7.0], [-1.83, 9.15, 6.82], [-1.83, 9.16, 9.43], [-3.66, 10.99, 9.51], [-3.66, 7.33, 12.07], [-1.83, 9.16, 12.07], [-1.83, 9.16, 14.66], [-0.0, 7.33, 14.66], [-3.66, 7.33, 17.25], [-1.83, 9.16, 17.25], [-1.86, 9.13, 19.83], [-3.72, 7.32, 19.95], [-3.54, 7.33, 22.71], [-1.81, 9.16, 22.35], [-3.67, 7.32, 7.0], [-5.5, 5.49, 6.82], [-5.49, 5.49, 9.43], [-0.0, 3.66, 9.51], [0.0, 0.0, 12.07], [-5.49, 5.49, 12.07], [-5.49, 5.49, 14.66], [-3.66, 3.66, 14.66], [0.0, 0.0, 17.25], [-5.49, 5.49, 17.25], [-5.5, 5.52, 19.78], [0.0, 0.0, 19.85], [0.0, 0.0, 22.37], [-5.5, 5.41, 22.78], [3.66, 7.32, 7.0], [1.83, 5.49, 6.82], [1.83, 5.49, 9.43], [-0.0, 7.32, 9.51], [-0.0, 3.66, 12.07], [1.83, 5.49, 12.07], [1.83, 5.49, 14.66], [-3.66, 7.33, 14.66], [-0.0, 3.66, 17.25], [1.83, 5.49, 17.25], [1.84, 5.47, 19.78], [0.06, 3.67, 19.96], [-0.12, 3.67, 22.7], [1.84, 5.59, 22.78], [-0.0, 3.66, 7.0], [-1.83, 1.83, 6.82], [-1.83, 1.83, 9.43], [-3.66, 3.66, 9.51], [-0.0, 7.33, 12.07], [-1.83, 1.83, 12.07], [-1.83, 1.83, 14.66], [-0.0, 0.0, 14.66], [-0.0, 7.33, 17.25], [-1.83, 1.83, 17.25], [-1.8, 1.86, 19.83], [0.03, 7.29, 19.79], [-0.04, 7.4, 22.24], [-1.84, 1.83, 22.35], [-2.73, 8.25, 46.94], [-6.17, 5.39, 46.9], [2.54, 5.61, 46.9], [-1.82, 5.5, 45.2], [-5.48, 7.34, 45.2], [-3.65, 6.42, 43.56], [0.01, 4.59, 43.56], [-2.74, 8.25, 42.2], [0.93, 6.42, 42.2], [-6.4, 5.5, 40.83], [-4.57, 9.17, 40.83], [-1.82, 5.5, 39.21], [-5.48, 7.33, 39.21], [-3.65, 6.42, 37.6], [0.01, 4.59, 37.6], [-2.74, 8.25, 36.22], [0.93, 6.42, 36.22], [-6.4, 5.5, 34.85], [-4.57, 9.17, 34.85], [-1.82, 5.5, 33.23], [-5.48, 7.33, 33.23], [-3.65, 6.42, 31.62], [0.01, 4.59, 31.62], [-2.74, 8.25, 30.24], [0.93, 6.42, 30.24], [-6.4, 5.51, 28.91], [-4.57, 9.15, 28.91], [-1.82, 5.5, 27.18], [-5.49, 7.33, 27.28], [-3.53, 6.77, 25.57], [-0.13, 4.23, 25.57], [1.17, 6.14, 25.07], [-0.9, 2.76, 46.94], [-0.68, 7.22, 46.9], [-2.95, 3.78, 46.9], [-7.32, 3.67, 45.2], [-3.65, 1.84, 45.2], [-1.82, 0.92, 43.56], [-5.48, 2.76, 43.56], [-0.9, 2.76, 42.2], [-4.57, 4.59, 42.2], [-0.9, 7.33, 40.83], [-2.74, 3.67, 40.83], [-7.31, 3.67, 39.21], [-3.65, 1.84, 39.21], [-1.82, 0.92, 37.6], [-5.48, 2.76, 37.6], [-0.9, 2.76, 36.22], [-4.57, 4.59, 36.22], [-0.9, 7.33, 34.85], [-2.74, 3.67, 34.85], [-7.31, 3.67, 33.23], [-3.65, 1.84, 33.23], [-1.82, 0.92, 31.62], [-5.48, 2.76, 31.62], [-0.9, 2.76, 30.24], [-4.57, 4.59, 30.24], [-0.9, 7.32, 28.86], [-2.74, 3.68, 28.86], [-7.31, 3.67, 27.32], [-3.65, 1.84, 27.22], [-1.72, 0.99, 25.62], [-1.91, 10.0, 25.62], [-4.81, 4.84, 25.06]], "relaxed_positions_A": [[-0.0, 7.32, 7.0], [-1.83, 5.49, 6.82], [-1.83, 5.49, 9.43], [-3.66, 7.32, 9.51], [-3.66, 3.66, 12.07], [-1.83, 5.49, 12.07], [-1.83, 5.49, 14.66], [0.0, 3.66, 14.66], [-3.66, 3.66, 17.25], [-1.83, 5.49, 17.25], [-1.83, 5.49, 19.9], [-3.69, 3.69, 19.79], [-3.62, 3.6, 22.26], [-1.83, 5.49, 22.45], [-3.67, 3.66, 7.0], [-1.83, 9.15, 6.82], [-1.83, 9.16, 9.43], [-3.66, 10.99, 9.51], [-3.66, 7.33, 12.07], [-1.83, 9.16, 12.07], [-1.83, 9.16, 14.66], [0.0, 7.33, 14.66], [-3.66, 7.33, 17.25], [-1.83, 9.16, 17.25], [-1.86, 9.13, 19.85], [-3.71, 7.32, 19.92], [-3.56, 7.32, 22.73], [-1.82, 9.15, 22.34], [-3.67, 7.32, 7.0], [-5.5, 5.49, 6.82], [-5.49, 5.49, 9.43], [-0.0, 3.66, 9.51], [0.0, 0.0, 12.07], [-5.49, 5.49, 12.07], [-5.49, 5.49, 14.66], [-3.66, 3.66, 14.66], [0.0, 0.0, 17.25], [-5.49, 5.49, 17.25], [-5.5, 5.52, 19.84], [0.0, 0.0, 19.85], [0.0, 0.0, 22.41], [-5.5, 5.42, 22.73], [3.66, 7.32, 7.0], [1.83, 5.49, 6.82], [1.83, 5.49, 9.43], [-0.0, 7.32, 9.51], [0.0, 3.66, 12.07], [1.83, 5.49, 12.07], [1.83, 5.49, 14.66], [-3.66, 7.33, 14.66], [0.0, 3.66, 17.25], [1.83, 5.49, 17.25], [1.84, 5.47, 19.84], [0.05, 3.67, 19.92], [-0.1, 3.67, 22.73], [1.84, 5.57, 22.73], [-0.0, 3.66, 7.0], [-1.83, 1.83, 6.82], [-1.83, 1.83, 9.43], [-3.66, 3.66, 9.51], [0.0, 7.33, 12.07], [-1.83, 1.83, 12.07], [-1.83, 1.83, 14.66], [0.0, 0.0, 14.66], [0.0, 7.33, 17.25], [-1.83, 1.83, 17.25], [-1.8, 1.86, 19.85], [0.03, 7.3, 19.79], [-0.04, 7.39, 22.26], [-1.85, 1.84, 22.34], [-2.73, 8.25, 46.96], [-6.17, 5.39, 46.92], [2.54, 5.61, 46.92], [-1.82, 5.5, 45.21], [-5.48, 7.33, 45.21], [-3.65, 6.41, 43.58], [0.01, 4.59, 43.58], [-2.74, 8.25, 42.22], [0.93, 6.41, 42.22], [-6.4, 5.5, 40.84], [-4.57, 9.16, 40.84], [-1.82, 5.5, 39.23], [-5.48, 7.33, 39.23], [-3.65, 6.41, 37.61], [0.01, 4.58, 37.61], [-2.74, 8.25, 36.24], [0.93, 6.41, 36.24], [-6.4, 5.5, 34.87], [-4.57, 9.16, 34.87], [-1.82, 5.5, 33.25], [-5.48, 7.33, 33.25], [-3.65, 6.41, 31.64], [0.01, 4.58, 31.64], [-2.74, 8.25, 30.26], [0.93, 6.41, 30.26], [-6.39, 5.51, 28.91], [-4.58, 9.15, 28.91], [-1.82, 5.5, 27.21], [-5.49, 7.33, 27.29], [-3.52, 6.77, 25.58], [-0.13, 4.23, 25.58], [1.17, 6.15, 25.1], [-0.9, 2.76, 46.96], [-0.68, 7.22, 46.92], [-2.95, 3.78, 46.92], [-7.32, 3.67, 45.21], [-3.65, 1.84, 45.21], [-1.82, 0.92, 43.58], [-5.48, 2.76, 43.58], [-0.91, 2.75, 42.22], [-4.57, 4.58, 42.22], [-0.91, 7.33, 40.84], [-2.74, 3.67, 40.84], [-7.32, 3.67, 39.23], [-3.65, 1.84, 39.23], [-1.82, 0.92, 37.61], [-5.48, 2.75, 37.61], [-0.91, 2.75, 36.24], [-4.57, 4.58, 36.24], [-0.91, 7.33, 34.87], [-2.74, 3.67, 34.87], [-7.32, 3.67, 33.25], [-3.65, 1.84, 33.25], [-1.82, 0.92, 31.64], [-5.48, 2.75, 31.64], [-0.91, 2.75, 30.26], [-4.57, 4.58, 30.26], [-0.9, 7.32, 28.86], [-2.74, 3.67, 28.86], [-7.31, 3.66, 27.33], [-3.65, 1.83, 27.22], [-1.71, 1.0, 25.59], [-1.93, 9.99, 25.59], [-4.82, 4.84, 25.1]], "largest_force_eV_per_A": 0.049}, "notes_on_the_results": {"known_limit": "Our DFT code often warns that a k-mesh, which is shifted off Γ, lacks the crystal's symmetry. For 107 bulk crystals with that warning, the HSE06 gaps were within 0.1 eV of VASP's. Its effect on the slabs is untested. ", "warnings": ["InGaAs₂'s bare levels, and so the dipole, are those of its partly filled plane, and may be far from a real surface's. So may the line-up, where the crystals hardly bond.", "Alone, the slab of InGaAs₂ has rearranged, moving an atom of Ga by 1.2 Å, much as in the joined cell. Its bare levels are that slab's, and the work is measured against it."]}, "run_times": ["structure search with the learned potential PET-MAD and D3 (134 atoms): 310 s on 16 vCPUs (AMD EPYC).", "r²SCAN+rVV10 potentials and edges of a bulk crystal in our DFT code, 2 runs (2 to 4 atoms): 3 to 6 s each on 16 vCPUs (AMD EPYC).", "HSE06 band edges of a bulk crystal in our DFT code, 2 runs (2 to 4 atoms): 4 to 7 s each on 16 vCPUs (AMD EPYC).", "r²SCAN+rVV10 relaxation of a slab in our DFT code, 5 runs (64 to 134 atoms): 21 to 295 s each on 16 vCPUs (AMD EPYC, Intel Xeon).", "r²SCAN+rVV10 single point of a slab in our DFT code, 5 runs (64 to 134 atoms): 38 to 462 s each on 16 vCPUs (AMD EPYC)."]}